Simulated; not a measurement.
{"material": "R-3m Ba₃P₂O₈(01-15) on Pnma BaH₂(011)", "family": "junctions of semiconductors and insulators", "design": {"substrate": "BaH2", "film": "Ba3P2O8", "fit": 1}, "method": "One abrupt interface between two stoichiometric slabs in vacuum, at 0 K, with the film strained to the substrate. Indices are on the axes of each space group's standard setting. Each crystal was relaxed beforehand in r²SCAN+rVV10 in VASP. The learned potential PET-MAD ranked its faces and endings, and with D3 chose the arrangement, and but for magnetic metals and some other magnets set the film's thinning and inner displacements and each slab's far face, which DFT holds as they are. r²SCAN+rVV10 in our DFT code (PAW, 480 eV, dipole correction) relaxed up to 6 Å on each side of the interface, and the same atoms of each slab alone, for up to three pairs of endings. The values are those of the pair with the highest work of separation less the cost of its two cuts, which is the potential's less what the bare slabs gain in DFT. Band edges are those of the unstrained bulk crystals in HSE06, plus any spin–orbit shift from r²SCAN in VASP, lined up by the atoms' potentials in each slab's middle, and followed to the interface along any field there.", "check_against_measurements": {"summary": "The valence offsets were compared with published measurements on 103 pairs, whatever face was measured, and the conduction offsets on 40, many of them derived from measured gaps. They were 0.91 and 0.93 eV off (root mean square). Half of the valence offsets were within 0.38 eV, but 19 missed by over 1 eV, and the worst by 3.9 eV. Sorted afterwards, those with a face that is said to be made neutral by a partly filled plane, or with a warning of a field, did no better than predicting no change, and those with a gap of over 6 eV were about 1.2 eV off. The work and the dipole are unchecked. About a fifth of the library was added after this comparison: most of its magnets, ordered alloys and semimetals, every crystal of over 24 atoms, and those with Pr, Nd or a noble gas.", "properties": {"valence offset": {"bar": "missed, with a mean error in a change of 0.92 eV, against a bar of 0.35 and 1.76 for predicting no change", "least_change_taken_as_resolved": "0.95 eV"}, "conduction offset": {"bar": "missed, with a mean error in a change of 0.70 eV, against a bar of 0.35 and 1.42 for predicting no change", "least_change_taken_as_resolved": "0.95 eV"}}}, "known_limit": "Our DFT code often warns that a k-mesh, which is shifted off Γ, lacks the crystal's symmetry. For 107 bulk crystals with that warning, the HSE06 gaps were within 0.1 eV of VASP's. Its effect on the slabs is untested.", "warnings": ["Nothing tests how far the two crystals would react in time, or whether this interface could be grown. Other faces, endings or oxygen contents can give very different values."], "caution": "Some of these results are doubtful; see the notes after them.", "substrate": {"formula": "BaH2", "space_group": "Pnma", "lattice_lengths_A": [6.746, 4.127, 7.827], "face": "(011)", "cells_in_the_ending": 1, "outer_planes_before_relaxing": "H₂, Ba₂H₂ at 1.0 Å, Ba₂H₂ at 2.2 Å", "on_the_relaxed_bare_face": "each element's outermost atom lies at a depth of 0.0 Å for H and 0.7 Å for Ba", "hse06_gap_eV": 3.88, "r2scan_rvv10_gap_without_spin_orbit_coupling_eV": 3.29, "spin_orbit_coupling_included": true, "bare_ionisation_energy_eV": 5.35, "bare_electron_affinity_eV": 1.46}, "film": {"formula": "Ba3P2O8", "space_group": "R-3m", "lattice_lengths_A": [5.575, 5.575, 20.902], "face": "(01-15)", "cells_in_the_ending": 1, "outer_planes_before_relaxing": "O₃, O at 0.6 Å, Ba₃P₂ at 1.0 Å, O at 1.5 Å", "on_the_relaxed_bare_face": "each element's outermost atom lies at a depth of 0.0 Å for O, 0.9 Å for Ba and 0.9 Å for P", "note": "The lattice lengths are the unstrained crystal's, and the bare levels the strained film's.", "hse06_gap_eV": 7.06, "r2scan_rvv10_gap_without_spin_orbit_coupling_eV": 5.98, "spin_orbit_coupling_included": true, "bare_ionisation_energy_eV": 7.4, "bare_electron_affinity_eV": 0.34}, "fit": "2 cells of Ba₃P₂O₈(01-15) on 2 of BaH₂(011), with [2-1-10] along [11-1], in 119.4 Å² and 276 atoms; the film is strained by +1.2% and −0.6% in the plane and +0.0% along its normal", "values": {"valence_offset_eV": -2.23, "conduction_offset_eV": 0.95, "work_of_separation_J_per_m2": 0.87, "shortest_distance_across_A": 2.56, "interface_dipole_eV": -0.18, "alignment": "straddling (type I), with the lower conduction edge in BaH₂ and the higher valence edge in BaH₂"}, "standard_errors": {}, "definitions": {"valence_offset_eV": "The film's valence edge less the substrate's.", "conduction_offset_eV": "The film's conduction edge less the substrate's.", "work_of_separation_J_per_m2": "The energy to part the interface into two relaxed slabs, with the film still strained.", "shortest_distance_across_A": "The shortest distance between an atom of the substrate and one of the film.", "interface_dipole_eV": "How far joining raises the film's levels against the substrate's, from where a common vacuum level puts them."}, "search": ["the learned potential PET-MAD, with D3's dispersion, relaxed 32 placings, and has a work of separation of 0.97 J/m² for this one", "BaH₂ ends, before relaxing and in one cell of its face, in H₂, Ba₂H₂ at 1.0 Å, Ba₂H₂ at 2.2 Å", "Ba₃P₂O₈ ends, before relaxing and in one cell of its face, in O₃, O at 0.6 Å, Ba₃P₂ at 1.0 Å, O at 1.5 Å"], "other_endings": [], "bonding": "shortest distance across 2.56 Å (Ba–H, the film's atom first); contacts within 1.17 times their covalent radii and 0.7 Å of both atoms' shortest: Ba–H 5.9 per nm² at 2.56–2.80 Å, O–Ba 7.5 per nm² at 2.61–3.20 Å", "structure": {"cell_A": [[6.746, 8.848, 0.0], [-6.746, 8.848, 0.0], [0.0, 0.0, 50.4]], "symbols": "H H H H Ba Ba Ba Ba H H H H H H H H Ba Ba Ba Ba H H H H H H H H Ba Ba Ba Ba H H H H H H H H Ba Ba Ba Ba H H H H H H H H Ba Ba Ba Ba H H H H H H H H Ba Ba Ba Ba H H H H H H H H Ba Ba Ba Ba H H H H H H H H Ba Ba Ba Ba H H H H H H H H Ba Ba Ba Ba H H H H H H H H Ba Ba Ba Ba H H H H O O O O Ba P Ba P Ba O O O O O O O O Ba P Ba P Ba O O O O O O O O Ba P Ba P Ba O O O O O O O O Ba P Ba P Ba O O O O O O O O Ba P Ba P Ba O O O O O O O O Ba P Ba P Ba O O O O O O O O Ba P Ba P Ba O O O O O O O O Ba P Ba P Ba O O O O O O O O Ba P Ba P Ba O O O O O O O O Ba P Ba P Ba O O O O O O O O Ba P Ba P Ba O O O O O O O O Ba P Ba P Ba O O O O", "substrate_atoms": 120, "positions_from_the_learned_potential_A": [[-0.46, 13.31, 7.1], [-2.91, 8.9, 7.12], [0.98, 7.07, 7.66], [-4.35, 11.49, 7.66], [-1.8, 11.22, 7.84], [-1.57, 15.64, 7.84], [1.62, 4.83, 8.81], [-4.99, 9.26, 8.81], [-0.82, 9.03, 8.92], [-2.55, 13.45, 8.92], [0.11, 2.83, 9.94], [3.26, 7.25, 9.94], [-0.28, 15.19, 10.41], [-3.1, 10.77, 10.41], [-5.71, 9.02, 11.32], [2.34, 4.6, 11.32], [-1.8, 13.14, 11.47], [5.18, 8.72, 11.47], [1.75, 6.84, 12.48], [1.62, 2.42, 12.48], [-0.98, 10.96, 12.64], [4.36, 6.54, 12.64], [0.2, 4.79, 13.56], [-3.57, 9.22, 13.56], [-0.2, 17.13, 14.05], [-3.17, 12.7, 14.05], [0.98, 2.11, 14.97], [2.39, 6.53, 14.97], [-1.75, 15.07, 15.13], [-1.62, 10.65, 15.13], [1.75, 8.77, 16.13], [1.62, 4.34, 16.13], [-0.98, 12.89, 16.29], [4.36, 8.46, 16.29], [0.2, 6.72, 17.21], [-3.57, 11.14, 17.21], [-0.2, 10.2, 17.7], [3.57, 5.78, 17.7], [0.98, 4.03, 18.62], [2.39, 8.46, 18.62], [4.99, 8.15, 18.78], [-1.62, 12.58, 18.78], [-4.9, 10.69, 19.83], [1.56, 6.24, 19.77], [-0.94, 14.82, 19.83], [-2.29, 10.38, 20.03], [0.15, 8.6, 20.92], [3.16, 4.23, 20.82], [-0.21, 12.16, 21.26], [3.45, 7.53, 21.1], [0.8, 5.95, 22.22], [-4.14, 10.41, 22.34], [-1.59, 10.16, 22.81], [-1.56, 14.6, 22.36], [1.63, 3.77, 23.43], [1.85, 8.0, 23.23], [5.51, 8.16, 22.99], [-1.08, 12.42, 24.0], [0.33, 1.56, 23.86], [3.21, 5.8, 23.77], [-0.46, 4.47, 7.1], [3.84, 8.9, 7.12], [0.98, 15.91, 7.66], [2.4, 11.49, 7.66], [-1.8, 2.37, 7.84], [-1.57, 6.79, 7.84], [1.62, 13.68, 8.81], [1.76, 9.26, 8.81], [5.92, 9.03, 8.92], [-2.55, 4.6, 8.92], [0.11, 11.68, 9.94], [-3.48, 7.25, 9.94], [-0.28, 6.34, 10.41], [3.64, 10.77, 10.41], [1.03, 9.02, 11.32], [2.34, 13.45, 11.32], [-1.8, 4.29, 11.47], [-1.57, 8.72, 11.47], [-4.99, 6.84, 12.48], [1.62, 11.27, 12.48], [-0.98, 2.11, 12.64], [-2.39, 6.54, 12.64], [0.2, 13.64, 13.56], [3.17, 9.22, 13.56], [-0.2, 8.28, 14.05], [3.57, 12.7, 14.05], [0.98, 10.95, 14.97], [-4.36, 6.53, 14.97], [-1.75, 6.23, 15.13], [5.13, 10.65, 15.13], [-4.99, 8.77, 16.13], [1.62, 13.19, 16.13], [-0.98, 4.04, 16.29], [-2.39, 8.46, 16.29], [0.2, 15.57, 17.21], [3.17, 11.14, 17.21], [-0.2, 1.35, 17.7], [-3.17, 5.78, 17.7], [0.98, 12.88, 18.62], [-4.36, 8.46, 18.62], [-1.75, 8.15, 18.78], [-1.62, 3.73, 18.78], [1.72, 10.69, 19.79], [1.64, 15.14, 19.66], [-1.07, 5.97, 19.93], [4.32, 10.42, 19.98], [-6.37, 8.61, 20.61], [3.14, 13.08, 20.86], [-0.24, 3.38, 21.32], [-3.23, 7.72, 21.23], [0.96, 14.9, 22.0], [2.27, 10.49, 22.28], [4.86, 10.51, 22.63], [-1.72, 5.85, 22.46], [1.52, 12.87, 23.27], [-5.44, 8.23, 23.16], [-0.81, 7.86, 24.01], [-2.79, 3.86, 23.79], [0.69, 10.27, 24.45], [-3.57, 6.68, 24.01], [-4.75, 9.45, 43.3], [-3.12, 5.9, 43.09], [-1.49, 7.91, 43.18], [-0.18, 1.83, 42.67], [1.25, 4.24, 42.15], [-2.14, 6.8, 42.34], [1.08, 14.7, 42.38], [-5.71, 9.82, 42.19], [-2.43, 3.53, 42.13], [-0.94, 5.86, 41.88], [-1.51, 15.08, 41.14], [-6.28, 8.55, 41.46], [-2.81, 7.41, 41.09], [3.1, 13.32, 40.06], [1.48, 5.91, 40.08], [-0.36, 3.51, 40.04], [1.13, 14.85, 39.59], [-4.34, 8.52, 39.3], [-0.98, 2.37, 39.19], [-1.08, 5.99, 39.09], [2.25, 13.97, 38.96], [5.6, 7.79, 38.87], [0.16, 1.46, 38.63], [-3.59, 6.0, 38.06], [1.59, 12.87, 38.09], [-1.79, 2.97, 38.03], [0.84, 4.46, 36.95], [-0.73, 14.7, 36.92], [-5.91, 7.84, 36.89], [-1.08, 5.99, 36.34], [3.6, 12.89, 36.04], [0.21, 15.56, 36.03], [0.13, 1.47, 35.91], [0.05, 5.08, 35.79], [-3.34, 7.75, 35.78], [1.35, 14.65, 35.48], [0.99, 5.94, 34.9], [-0.58, 3.95, 34.93], [-0.59, 16.18, 34.88], [-4.7, 8.82, 33.79], [-2.89, 5.79, 33.76], [-1.33, 7.78, 33.73], [0.12, 1.5, 33.18], [1.43, 3.98, 32.88], [-1.96, 6.65, 32.87], [1.34, 14.68, 32.75], [-5.49, 9.44, 32.63], [-2.13, 3.26, 32.62], [-0.82, 5.74, 32.32], [-1.18, 14.72, 31.75], [-6.12, 8.31, 31.77], [-2.75, 7.26, 31.72], [3.25, 13.18, 30.63], [1.69, 5.73, 30.6], [-0.12, 3.29, 30.57], [1.3, 14.7, 29.99], [-4.1, 8.36, 29.82], [-0.74, 2.15, 29.73], [-0.86, 5.75, 29.62], [2.44, 13.78, 29.46], [-0.94, 16.43, 29.43], [0.4, 1.23, 29.18], [-3.4, 5.81, 28.56], [1.81, 12.64, 28.63], [-1.5, 2.75, 28.53], [1.04, 4.35, 27.5], [-0.43, 14.54, 27.22], [-5.66, 7.58, 26.44], [-0.92, 5.82, 26.84], [-2.86, 3.78, 26.53], [0.49, 15.04, 26.07], [0.24, 1.43, 26.5], [0.26, 4.96, 26.32], [-3.04, 7.48, 26.4], [1.66, 14.01, 25.89], [1.18, 5.85, 25.46], [-0.32, 3.84, 25.43], [-0.28, 15.11, 24.75], [-1.38, 13.87, 43.3], [0.25, 10.32, 43.09], [1.88, 12.33, 43.18], [3.2, 6.25, 42.67], [4.62, 8.67, 42.15], [1.24, 11.22, 42.34], [-2.3, 10.28, 42.38], [-2.34, 14.24, 42.19], [0.94, 7.95, 42.13], [2.43, 10.28, 41.88], [-4.88, 10.65, 41.14], [-2.91, 12.97, 41.46], [0.57, 11.83, 41.09], [-0.27, 8.9, 40.06], [4.85, 10.33, 40.08], [3.01, 7.93, 40.04], [-2.24, 10.43, 39.59], [-0.97, 12.94, 39.3], [2.4, 6.79, 39.19], [2.3, 10.41, 39.09], [-1.12, 9.54, 38.96], [2.23, 3.36, 38.87], [3.53, 5.89, 38.63], [-0.22, 10.42, 38.06], [-1.78, 8.44, 38.09], [1.58, 7.39, 38.03], [4.22, 8.89, 36.95], [-4.1, 10.28, 36.92], [-2.53, 12.26, 36.89], [2.29, 10.41, 36.34], [0.22, 8.47, 36.04], [-3.16, 11.14, 36.03], [3.51, 5.9, 35.91], [3.42, 9.51, 35.79], [0.03, 12.17, 35.78], [-2.03, 10.23, 35.48], [4.36, 10.36, 34.9], [2.79, 8.38, 34.93], [-3.96, 11.75, 34.88], [-1.33, 13.25, 33.79], [0.48, 10.21, 33.76], [2.04, 12.2, 33.73], [3.49, 5.93, 33.18], [4.8, 8.41, 32.88], [1.42, 11.07, 32.87], [-2.03, 10.26, 32.75], [-2.12, 13.87, 32.63], [1.24, 7.68, 32.62], [2.55, 10.16, 32.32], [-4.55, 10.3, 31.75], [-2.75, 12.74, 31.77], [0.62, 11.69, 31.72], [-0.12, 8.76, 30.63], [5.06, 10.15, 30.6], [3.25, 7.71, 30.57], [-2.07, 10.26, 30.02], [-0.75, 12.78, 29.82], [2.62, 6.59, 29.71], [2.52, 10.2, 29.65], [-0.93, 9.36, 29.48], [-4.3, 12.05, 29.46], [3.76, 5.69, 29.14], [-0.01, 10.23, 28.59], [-1.54, 8.23, 28.61], [1.83, 7.21, 28.55], [4.58, 8.71, 27.39], [-3.91, 9.94, 27.45], [-2.44, 12.0, 27.31], [2.55, 10.21, 26.94], [0.47, 8.28, 26.59], [-3.05, 10.82, 26.5], [3.71, 5.75, 26.38], [3.67, 9.32, 26.31], [0.11, 11.81, 26.49], [-1.92, 9.96, 25.88], [4.5, 10.23, 25.37], [2.97, 8.19, 25.54], [-3.97, 11.37, 25.4]], "relaxed_positions_A": [[-0.46, 13.31, 7.1], [-2.91, 8.9, 7.12], [0.98, 7.07, 7.66], [-4.35, 11.49, 7.66], [-1.8, 11.22, 7.84], [-1.57, 15.64, 7.84], [1.62, 4.83, 8.81], [-4.99, 9.26, 8.81], [-0.82, 9.03, 8.92], [-2.55, 13.45, 8.92], [0.11, 2.83, 9.94], [3.26, 7.25, 9.94], [-0.28, 15.19, 10.41], [-3.1, 10.77, 10.41], [-5.71, 9.02, 11.32], [2.34, 4.6, 11.32], [-1.8, 13.14, 11.47], [5.18, 8.72, 11.47], [1.75, 6.84, 12.48], [1.62, 2.42, 12.48], [-0.98, 10.96, 12.64], [4.36, 6.54, 12.64], [0.2, 4.79, 13.56], [-3.57, 9.22, 13.56], [-0.2, 17.13, 14.05], [-3.17, 12.7, 14.05], [0.98, 2.11, 14.97], [2.39, 6.53, 14.97], [-1.75, 15.07, 15.13], [-1.62, 10.65, 15.13], [1.75, 8.77, 16.13], [1.62, 4.34, 16.13], [-0.98, 12.89, 16.29], [4.36, 8.46, 16.29], [0.2, 6.72, 17.21], [-3.57, 11.14, 17.21], [-0.2, 10.2, 17.7], [3.57, 5.78, 17.7], [0.98, 4.03, 18.62], [2.39, 8.46, 18.62], [4.99, 8.15, 18.78], [-1.62, 12.58, 18.78], [-4.9, 10.69, 19.83], [1.56, 6.23, 19.74], [-0.94, 14.81, 19.84], [-2.27, 10.39, 20.08], [0.13, 8.58, 20.99], [3.18, 4.21, 20.89], [-0.2, 12.13, 21.32], [3.45, 7.54, 21.09], [0.83, 5.94, 22.24], [-4.15, 10.4, 22.4], [-1.57, 10.13, 22.75], [-1.59, 14.58, 22.32], [1.62, 3.76, 23.44], [1.9, 8.01, 23.2], [5.36, 8.14, 23.02], [-1.08, 12.45, 24.09], [0.32, 1.54, 23.91], [3.2, 5.77, 23.8], [-0.46, 4.47, 7.1], [3.84, 8.9, 7.12], [0.98, 15.91, 7.66], [2.4, 11.49, 7.66], [-1.8, 2.37, 7.84], [-1.57, 6.79, 7.84], [1.62, 13.68, 8.81], [1.76, 9.26, 8.81], [5.92, 9.03, 8.92], [-2.55, 4.6, 8.92], [0.11, 11.68, 9.94], [-3.48, 7.25, 9.94], [-0.28, 6.34, 10.41], [3.64, 10.77, 10.41], [1.03, 9.02, 11.32], [2.34, 13.45, 11.32], [-1.8, 4.29, 11.47], [-1.57, 8.72, 11.47], [-4.99, 6.84, 12.48], [1.62, 11.27, 12.48], [-0.98, 2.11, 12.64], [-2.39, 6.54, 12.64], [0.2, 13.64, 13.56], [3.17, 9.22, 13.56], [-0.2, 8.28, 14.05], [3.57, 12.7, 14.05], [0.98, 10.95, 14.97], [-4.36, 6.53, 14.97], [-1.75, 6.23, 15.13], [5.13, 10.65, 15.13], [-4.99, 8.77, 16.13], [1.62, 13.19, 16.13], [-0.98, 4.04, 16.29], [-2.39, 8.46, 16.29], [0.2, 15.57, 17.21], [3.17, 11.14, 17.21], [-0.2, 1.35, 17.7], [-3.17, 5.78, 17.7], [0.98, 12.88, 18.62], [-4.36, 8.46, 18.62], [-1.75, 8.15, 18.78], [-1.62, 3.73, 18.78], [1.72, 10.67, 19.77], [1.64, 15.13, 19.65], [-1.08, 5.98, 19.93], [4.33, 10.42, 19.99], [-6.44, 8.64, 20.69], [3.17, 13.05, 20.94], [-0.22, 3.4, 21.35], [-3.23, 7.77, 21.28], [0.94, 14.86, 22.02], [2.26, 10.49, 22.31], [4.86, 10.53, 22.6], [-1.7, 5.85, 22.43], [1.54, 12.85, 23.27], [-5.49, 8.21, 23.14], [-0.84, 7.82, 24.11], [-2.76, 3.88, 23.86], [0.71, 10.24, 24.48], [-3.62, 6.65, 24.01], [-4.75, 9.42, 43.33], [-3.12, 5.87, 43.12], [-1.49, 7.88, 43.2], [-0.17, 1.8, 42.7], [1.25, 4.21, 42.18], [-2.13, 6.77, 42.37], [1.08, 14.67, 42.4], [-5.7, 9.79, 42.21], [-2.43, 3.5, 42.16], [-0.93, 5.83, 41.91], [-1.5, 15.05, 41.17], [-6.28, 8.52, 41.49], [-2.8, 7.38, 41.12], [3.11, 13.29, 40.09], [1.49, 5.88, 40.11], [-0.36, 3.48, 40.06], [1.14, 14.82, 39.62], [-4.33, 8.49, 39.33], [-0.97, 2.34, 39.21], [-1.07, 5.96, 39.12], [2.25, 13.94, 38.99], [5.61, 7.76, 38.9], [0.16, 1.43, 38.66], [-3.58, 5.97, 38.09], [1.59, 12.84, 38.11], [-1.78, 2.94, 38.06], [0.85, 4.43, 36.97], [-0.72, 14.67, 36.95], [-5.9, 7.81, 36.92], [-1.08, 5.96, 36.36], [3.6, 12.86, 36.07], [0.22, 15.53, 36.06], [0.14, 1.44, 35.94], [0.05, 5.05, 35.82], [-3.33, 7.72, 35.81], [1.35, 14.62, 35.51], [1.0, 5.91, 34.93], [-0.57, 3.92, 34.96], [-0.58, 16.15, 34.9], [-4.69, 8.79, 33.82], [-2.89, 5.76, 33.79], [-1.32, 7.75, 33.76], [0.13, 1.47, 33.2], [1.44, 3.95, 32.91], [-1.95, 6.62, 32.9], [1.34, 14.65, 32.78], [-5.49, 9.41, 32.66], [-2.13, 3.23, 32.65], [-0.82, 5.71, 32.35], [-1.17, 14.69, 31.77], [-6.11, 8.28, 31.8], [-2.75, 7.23, 31.74], [3.26, 13.15, 30.66], [1.69, 5.7, 30.63], [-0.12, 3.26, 30.6], [1.3, 14.67, 30.04], [-4.11, 8.32, 29.78], [-0.74, 2.12, 29.75], [-0.84, 5.72, 29.61], [2.44, 13.76, 29.5], [-0.93, 16.4, 29.39], [0.39, 1.21, 29.2], [-3.39, 5.78, 28.6], [1.81, 12.61, 28.67], [-1.53, 2.73, 28.57], [0.97, 4.31, 27.6], [-0.44, 14.45, 27.35], [-5.66, 7.53, 26.78], [-0.94, 5.81, 26.87], [-2.86, 3.76, 26.53], [0.49, 15.04, 26.25], [0.23, 1.4, 26.49], [0.26, 4.93, 26.38], [-3.04, 7.45, 26.37], [1.63, 14.02, 25.97], [1.21, 5.82, 25.57], [-0.32, 3.82, 25.47], [-0.3, 15.26, 24.97], [-1.37, 13.84, 43.33], [0.26, 10.29, 43.12], [1.89, 12.3, 43.2], [3.2, 6.22, 42.7], [4.63, 8.64, 42.18], [1.24, 11.19, 42.37], [-2.29, 10.25, 42.4], [-2.33, 14.21, 42.21], [0.94, 7.92, 42.16], [2.44, 10.25, 41.91], [-4.88, 10.62, 41.17], [-2.9, 12.94, 41.49], [0.57, 11.8, 41.12], [-0.27, 8.87, 40.09], [4.86, 10.31, 40.11], [3.02, 7.9, 40.06], [-2.23, 10.4, 39.62], [-0.96, 12.91, 39.33], [2.4, 6.76, 39.21], [2.3, 10.38, 39.12], [-1.12, 9.51, 38.99], [2.23, 3.33, 38.9], [3.54, 5.86, 38.66], [-0.21, 10.4, 38.09], [-1.78, 8.41, 38.11], [1.59, 7.36, 38.06], [4.22, 8.86, 36.97], [-4.09, 10.25, 36.95], [-2.53, 12.23, 36.92], [2.29, 10.38, 36.36], [0.23, 8.44, 36.07], [-3.15, 11.11, 36.06], [3.51, 5.87, 35.94], [3.43, 9.48, 35.82], [0.04, 12.14, 35.81], [-2.02, 10.2, 35.51], [4.37, 10.33, 34.93], [2.8, 8.35, 34.96], [-3.95, 11.72, 34.9], [-1.32, 13.22, 33.82], [0.49, 10.18, 33.79], [2.05, 12.17, 33.76], [3.5, 5.9, 33.2], [4.81, 8.38, 32.91], [1.42, 11.04, 32.9], [-2.03, 10.23, 32.78], [-2.11, 13.84, 32.66], [1.25, 7.65, 32.65], [2.56, 10.14, 32.35], [-4.55, 10.27, 31.77], [-2.74, 12.71, 31.8], [0.63, 11.66, 31.74], [-0.11, 8.73, 30.66], [5.06, 10.12, 30.63], [3.26, 7.68, 30.6], [-2.07, 10.23, 30.07], [-0.75, 12.75, 29.77], [2.61, 6.57, 29.73], [2.53, 10.16, 29.64], [-0.93, 9.33, 29.51], [-4.3, 12.03, 29.46], [3.74, 5.68, 29.14], [-0.02, 10.22, 28.63], [-1.54, 8.21, 28.64], [1.79, 7.21, 28.6], [4.54, 8.71, 27.45], [-3.91, 9.94, 27.52], [-2.41, 11.98, 27.38], [2.52, 10.2, 26.96], [0.45, 8.25, 26.56], [-3.06, 10.83, 26.56], [3.77, 5.73, 26.32], [3.65, 9.31, 26.34], [0.12, 11.77, 26.47], [-1.95, 9.95, 25.92], [4.48, 10.2, 25.41], [2.95, 8.16, 25.59], [-4.0, 11.4, 25.5]], "largest_force_eV_per_A": 0.168}, "notes_on_the_results": {"warnings": ["The joined cell has rearranged, moving an atom of H in BaH₂ by 1.4 Å, and another search could end elsewhere."]}, "run_times": ["structure search with the learned potential PET-MAD and D3 (276 atoms): 867 s on 16 vCPUs (Intel Xeon).", "r²SCAN+rVV10 potentials and edges of a bulk crystal in our DFT code, 2 runs (12 to 13 atoms): 5 to 6 s each on 16 vCPUs (AMD EPYC).", "HSE06 band edges of a bulk crystal in our DFT code, 2 runs (12 to 13 atoms): 14 to 21 s each on 16 vCPUs (Intel Xeon).", "r²SCAN+rVV10 relaxation of a slab in our DFT code, 3 runs (120 to 276 atoms): 222 to 2,716 s each on 16 vCPUs (Intel Xeon).", "r²SCAN+rVV10 single point of a slab in our DFT code, 3 runs (120 to 276 atoms): 63 to 355 s each on 16 vCPUs (Intel Xeon)."]}